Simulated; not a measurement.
{"formula": "CaPTe3", "space_group": "P2_1/c", "property": "orbital make-up of the electronic states", "method": {"name": "r²SCAN+rVV10, with Löwdin's projections of the states", "program": "our DFT code", "known_error": "In our tests on 61 crystals, our DFT code and VASP agreed within 0.05 eV on a centre and 1 point on a share nine times in ten, but another choice of orbitals often changes a share by 10 to 60% of itself, and typically moves a centre by 0.1 eV, or by 0.3 for an early metal's d and 0.7 for a metal's p."}, "notes": ["Our DFT code projects the states on free atoms' orbitals, made orthogonal by Löwdin's method, and our own script averages over energy, so counts and shares are approximate.", "A shell's centre is the mean energy of the middle 80% of its filled states, over all its element's atoms, and its marks are the means around their 10% and 90% points. Its count includes its share of the bonds, so a formally empty shell has one too.", "Energies are from the valence-band top, and states are counted down to −17 eV. A shell may have gaps between its marks, so its centre is a mean and needn't be a level. Weight in a distant band can pull a mark far out, and the centre too.", "The shares of the highest filled and the lowest empty state are means over any states that are degenerate with them. Those within 0.3 eV can differ, since a flatter band nearby can outweigh that state.", "The rest of the states lies in shells that aren't named, such as most elements' outer s, or in no orbital, as between the atoms. Most metals' empty p shells aren't projected on, so their neighbours' counts and shares take in part of that weight.", "The empty d shell of Ca is projected on for the shares, and not for the counts.", "The d shell of Ca is wide enough to take in part of the neighbours' states, so its weight in the filled states can be too high.", "These states are calculated without spin–orbit coupling, which would split Te 5p.", "The remaining notes are on the crystal's structure and ground state.", "The gap in r²SCAN+rVV10 is typically 20 to 30% too narrow, by our tests."], "values": {"filled_shells": {"P 3p": {"electrons_per_atom": 3.2, "centre_eV": -5.53, "lower_mark_eV": -11.1, "upper_mark_eV": -2.1}, "Te 5s": {"electrons_per_atom": 1.9, "centre_eV": -10.42, "lower_mark_eV": -12.4, "upper_mark_eV": -6.0}, "Te 5p": {"electrons_per_atom": 4.5, "centre_eV": -1.97, "lower_mark_eV": -5.0, "upper_mark_eV": -0.4}}, "shares_within_0.3_eV_of_the_valence_band_top_percent": {"Te 5p": 88, "Ca 3d": 6, "P 3p": 2, "Te 5s": 1, "the rest": 3}, "shares_within_0.3_eV_of_the_conduction_band_bottom_percent": {"Te 5p": 54, "Ca 3d": 10, "P 3p": 10, "Te 5s": 2, "the rest": 24}, "shares_of_the_highest_filled_state_percent": {"Te 5p": 89, "Ca 3d": 7, "P 3p": 1, "the rest": 3}, "shares_of_the_lowest_empty_state_percent": {"Te 5p": 55, "P 3p": 10, "Ca 3d": 8, "Te 5s": 2, "the rest": 25}}, "structure": {"cell": {"a": 7.448, "b": 7.939, "c": 12.485, "beta": 123.72}, "sites": [["Ca", "4e", 0.2136, 0.1081, 0.2524], ["P", "4e", 0.1188, 0.6019, 0.0589], ["Te", "4e", 0.1133, 0.1837, 0.9405], ["Te", "4e", 0.2702, 0.7148, 0.9415], ["Te", "4e", 0.3942, 0.0213, 0.7688]], "relaxed_in": "r²SCAN+rVV10", "starting_structure": "a guess, made by putting other elements into another crystal's structure, and relaxing or resizing it with learned potentials"}, "ground_state": {"method": "r²SCAN+rVV10", "program": "our DFT code", "energy_above_hull_meV_per_atom": 67, "magnetic_order": "none"}, "run_times": {"this_property": ["Our DFT code, r²SCAN+rVV10 single point with density of states, 2 runs (20 atoms, 48 k-points, 336-point k-mesh for the density of states): 66 to 68 s each on 16 vCPUs (AMD EPYC).", "Of these, the runs added for the analysis of the shells (methods run: r²SCAN+rVV10) used 18 vCPU-minutes.", "Of these, the runs added for the analysis of the band edges (methods run: r²SCAN+rVV10) used 18 vCPU-minutes.", "A calculation may also rest on runs that weren't added for it."]}}